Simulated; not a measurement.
{"reaction": "RhCl(CO)2 + CH3C(O)OH → Rh(CH3C(O)O)(CO)2 + HCl", "what": "Protolysis in the gas: the CH3C(O)O of CH3C(O)OH takes the place of Cl on Rh, and that leaves with its H.", "abbreviations": {"CH3C(O)O": "acetate"}, "about": "One reaction of two uncharged molecules in the gas. The first is a precursor for atomic layer or chemical vapour deposition, a fragment of one or the product of its earlier exchanges, and the other a co-reactant, etchant, by-product or radical that it may meet. Such reactions run where doses overlap, and are only analogues of those on a surface. The reaction was listed by rule, so the same pair may react faster in another way, and its molecules may never have been made. Each is taken as a monomer, though some, such as BH3 and many of Al's, dimerise. Formulas show which atoms are joined, and no multiple bonds.", "method": {"program": "PySCF 2.15.1, in Gaussian basis sets with density fitting. Elements beyond Kr have scalar-relativistic core potentials, and lighter ones no relativity.", "search": "The learned potential OrbMol-v2 searched each molecule's shapes, conformers and spins. It sought the path from random guesses with the bonds half made, and by drawing the free molecules together, and followed each saddle down on both sides. Isomers of one complex are taken to interconvert freely.", "structures": "The lowest few forms of each molecule and the lowest path's saddles were relaxed in ωB97X-D3(BJ), in def2-TZVP with def2-SVP on C and H. So were that path's intermediates, and the reactants' complex and the deepest one where the potential binds them by over 34 kJ/mol, in one whole spin. That functional also gave the harmonic vibrations (by finite differences), the dipoles, the Mayer bond orders and the Hirshfeld charges, whose free atoms are spherical, spin-restricted Hartree–Fock ones.", "energies": "Single points on those structures in def2-TZVPD, with no counterpoise correction. ωB97M-V is the main method, and each molecule has the spin that is lowest in it. Open shells are unrestricted, and so is a singlet saddle, pair's complex or molecule with a partly filled d shell, where ωB97X-D3(BJ) finds that lower. Those states were tested for stability only in that functional, from which the others start. The d⁰ molecules of Cr, Ru and Os were tested too, unless a doubt says otherwise, but are taken as open shells only where all four functionals prefer that by 8 kJ/mol or more, since exact exchange favours it. Other singlet molecules are restricted and untested. r²SCAN has no exact exchange, and usually puts barriers too low. Spin–orbit coupling is left out, but for the levels of free O, OH and halogen atoms, which are from separate first-order PBE0 runs in our DFT code.", "CCSD(T)": "On restricted Hartree–Fock orbitals with a frozen core, in def2-TZVPP, plus MP2's change on going to def2-QZVPP. It isn't extrapolated to a complete basis. Transition metals' outer s and p shells, and the d shells of Ga to Br and In to I, are correlated in these valence bases with no counterpoise correction, which overbinds their saddles and complexes (by up to 26 kJ/mol, or 39%, in a few tests in MP2).", "thermal_terms": "Ideal gases at 1 bar, of rigid rotors with unscaled harmonic vibrations, each in one conformer. The entropy of modes under about 100 cm⁻¹ is damped by Grimme's formula. All the methods share these terms.", "rates": "Transition-state theory from the free reactants over each saddle, with Eckart's tunnelling. That is in series with their meeting, as hard spheres 5 Å across, and with the products' parting, by detailed balance with such a meeting (or for a single product, with its falling apart at kT/h). They're forward rates, in the limit of high pressure, with any complex in a steady state. An error of 10 kJ/mol changes one eightfold at 300 °C. The shared entropies' error can be tenfold too, and isn't in the spread."}, "known_errors": ["Against measurements on small molecules, ωB97M-V missed three of our five marks. Its reaction enthalpies are off by 7 kJ/mol on average (8%) in 27 cases with no transition metal, which passed, and by 20 (24%) in 14 with one, which missed. Its 16 rates of abstraction are off threefold on average, which passed. Its 12 other rates are off twentyfold, and their changes between like cases by 106%, which missed. The worst are its only two of transition metals: Ti(NMe2)4 with NH3 is ten million times too slow, for no known reason, and Fe(CO)4 with H2, which changes spin, 20,000 times too fast. Its 20 activation energies are off by 7 kJ/mol (42%), which missed. In that order CCSD(T), which lacks that Ti case, is off by 6%, 16%, elevenfold, eightfold and 21%. Four more cases have no calculated rate. Nearly all the rates are of silanes and germanes, and none is of Mo, W, Ru, Rh or Ir, nor of an exchange between centres, a silylation, an addition to an oxo or a transfer of O.", "In 47 random cases with a rate, most of them small, a separate search from other random starts gave one over ten times higher in 1 (2%), by 300,000 times, and over ten times lower in 2.", "DFT refines only the potential's lowest saddle for a stage, unless that fails. "], "molecules": {"RhCl(CO)2": {"spin": "singlet", "reacting_bonds": ["Rh–Cl 2.24 Å, order 0.84"], "charges_e": ["Rh +0.27"], "dipole_D": 3.4, "symmetry_number": 1}, "CH3C(O)OH": {"spin": "singlet", "reacting_bonds": ["H–O 0.97 Å, order 0.95"], "dipole_D": 1.77, "symmetry_number": 1}, "Rh(CH3C(O)O)(CO)2": {"spin": "singlet", "reacting_bonds": ["Rh–O 2.09 Å, order 0.43; summed over that group's 2 donor atoms, 0.86"], "charges_e": ["Rh +0.27"], "dipole_D": 0.97, "symmetry_number": 2}, "HCl": {"spin": "singlet", "reacting_bonds": ["H–Cl 1.28 Å, order 0.99"], "dipole_D": 1.26, "symmetry_number": 1}}, "reaction_enthalpy_at_298_K_kJ_mol": {"ωB97M-V": -40.0, "PW6B95-D3(BJ)": -36.6, "PBE0-D3(BJ)": -32.2, "r²SCAN-D4": -44.9, "CCSD(T)": -48.5, "range": "16.3 kJ/mol, 40% of their mean size", "signs": "agree"}, "of_which_zero_point_kJ_mol": -10.4, "reaction_entropy_at_298_K_J_mol_K": -45.7, "ωB97M-V_reaction_free_energy_at_1_bar_kJ_mol": {"100 °C": -22.7, "200 °C": -18.0, "300 °C": -13.3, "400 °C": -8.7}, "paths": [{"whole_spin": "singlet", "tries": 256, "path": "The lowest found. A lower one may exist.", "stages": [{"saddle_between": "the reactants' complex and the products' complex, by descents in DFT", "imaginary_mode_cm-1": "139i", "enthalpy_over_the_free_reactants_at_298_K_kJ_mol": {"ωB97M-V": -26.7, "PW6B95-D3(BJ)": -21.0, "PBE0-D3(BJ)": -21.8, "r²SCAN-D4": -34.8, "CCSD(T)": -29.1, "range": "13.8 kJ/mol, 52% of their mean size", "signs": "agree"}, "of_which_zero_point_kJ_mol": -7.4, "entropy_at_298_K_J_mol_K": -179.0, "parting": ["Rh–Cl 2.84 Å, order 0.23", "H–O 1.62 Å, order 0.10"], "forming": ["Rh–O 2.07 Å, order 0.40; summed over that group's 2 donor atoms, 0.60", "H–Cl 1.33 Å, order 0.83"], "charge_on_the_first_reactants_atoms_e": 0.17, "structure_Å": "Rh 0.00 0.00 0.00; C 1.30 -1.19 -0.62; O 2.07 -1.92 -1.02; C 1.11 0.50 1.36; O 1.78 0.83 2.23; Cl -0.73 0.16 -2.74; C -3.93 1.08 0.51; H -4.42 1.36 -0.44; H -3.90 1.94 1.19; H -4.52 0.26 0.95; C -2.55 0.57 0.21; O -1.54 1.22 0.64; O -2.38 -0.48 -0.47; H -1.72 -0.22 -1.93"}], "lowest_complexes_found": [{"what": "the reactants' complex", "enthalpy_over_the_free_reactants_at_298_K_kJ_mol": {"ωB97M-V": -141.3, "PW6B95-D3(BJ)": -133.1, "PBE0-D3(BJ)": -138.5, "r²SCAN-D4": -142.7, "range": "9.6 kJ/mol, 7% of their mean size", "signs": "agree"}, "entropy_at_298_K_J_mol_K": -179.3, "parting": ["Rh–Cl 2.35 Å, order 0.63", "H–O 1.01 Å, order 0.83"], "forming": ["Rh–O 2.13 Å, order 0.25", "H–Cl 1.94 Å, order 0.21"], "charge_on_the_first_reactants_atoms_e": -0.09}]}], "rates": {"°C": [100, 200, 300, 400], "log10_rate_constant_cm3_per_molecule_and_s": {"ωB97M-V": [-12.1, -12.8, -13.2, -13.4], "PW6B95-D3(BJ)": [-12.9, -13.4, -13.7, -13.9], "PBE0-D3(BJ)": [-12.8, -13.3, -13.6, -13.8], "r²SCAN-D4": [-11.0, -11.9, -12.4, -12.8], "CCSD(T)": [-11.8, -12.5, -13.0, -13.3], "range": [1.9, 1.5, 1.3, 1.1]}, "ωB97M-V_log10_chance_per_collision": [-2.6, -3.3, -3.8, -4.1], "ωB97M-V_limited_at_300_°C_by": "a saddle", "ωB97M-V_tunnelling_factor_at_the_highest_saddle": [1.0, 1.0, 1.0, 1.0]}, "doubts": ["Some of these results are doubtful; see the notes after them."], "notes_on_the_results": {"doubts": ["Its highest saddle lies below the free reactants in electronic energy, where transition-state theory overstates the rate. No barrier was sought on the way into the complex before it."]}, "run_times": ["search over shapes, conformers and spins, with the learned potential OrbMol-v2, 4 runs (2 to 12 atoms): 10 to 53 s each on 4 vCPUs (AMD EPYC).", "ωB97X-D3(BJ) relaxations and vibrations, and single points in four functionals, in PySCF (6 atoms): 1,873 s on 16 vCPUs (AMD EPYC).", "ωB97X-D3(BJ) relaxations and vibrations, and single points in four functionals, in PySCF, 2 runs (2 to 8 atoms): 8 to 142 s each on 4 vCPUs (AMD EPYC).", "ωB97X-D3(BJ) relaxations and vibrations, and single points in four functionals, in PySCF (12 atoms): 675 s on 8 vCPUs (AMD EPYC).", "search for a reaction's path, with the learned potential OrbMol-v2, 3 runs (14 atoms): 334 to 579 s each on 16 vCPUs (AMD EPYC, Intel Xeon).", "ωB97X-D3(BJ) saddle search and vibrations, and single points in four functionals, in PySCF (14 atoms): 3,025 s on 8 vCPUs (AMD EPYC).", "ωB97X-D3(BJ) relaxation of a complex, its vibrations, and single points in four functionals, in PySCF (14 atoms): 1,279 s on 8 vCPUs (Intel Xeon).", "CCSD(T) in a triple-zeta basis, and MP2 in that and a quadruple-zeta one, in PySCF (14 atoms): 3,218 s on 32 vCPUs (AMD EPYC).", "CCSD(T) in a triple-zeta basis, and MP2 in that and a quadruple-zeta one, in PySCF, 2 runs (6 to 8 atoms): 94 to 564 s each on 8 vCPUs (AMD EPYC).", "CCSD(T) in a triple-zeta basis, and MP2 in that and a quadruple-zeta one, in PySCF (12 atoms): 2,419 s on 16 vCPUs (AMD EPYC).", "CCSD(T) in a triple-zeta basis, and MP2 in that and a quadruple-zeta one, in PySCF (2 atoms): 4 s on 4 vCPUs (AMD EPYC)."]}